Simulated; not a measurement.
{"series": "On fluorinated wurtzite ZnO(10-10), with 11.9 F per nm², one Zn atom takes one PEt₃ after another", "what_changes": "their number", "about": "These values are gathered from the members' own records, and the series may have further members that aren't given here. A pair of members is compared in the methods that have both. The methods disagree on it if two put it in opposite orders, each by more than any stated margin, and it's otherwise too close to tell if one is within that margin. Signs are counted likewise. A percentage is null where the mean size is within the margin. Agreement between methods doesn't show that they're right.", "quantities": [{"quantity": "the energy to take up the last ligand, in eV", "methods_and_checks": ["A model of a step in thermal atomic layer etching. Materials and reagents are varied systematically, so this pair needn't be a known or workable etch. Each value is the energy of its equation's right side less the left, so a large positive one is a very unfavourable step. What isn't in square brackets is a gas. Each gas is the one written molecule, though some would condense or form dimers, as those of Al and Ga do strongly. Plane-wave PAW DFT, with no zero-point terms. Learned potentials proposed the structures, r²SCAN+rVV10 converged them, and any other method is a single point on those. RPBE has no dispersion term, so can put a state that dispersion binds, as it does a large adsorbed molecule, far too high. This sort of step hasn't been checked against measurements on surfaces. With two or more ligands on the atom, one search alone can miss a far lower form. "], "members": [{"member": "1", "note": "[surface] + PEt₃ → [Zn with 1 PEt₃]. With 1 PEt₃, 1 of the surface's own O has changed site. That state's energy includes this, on which the methods can differ much. With 1 PEt₃, the Zn atom has moved 4.7 Å from its site, and is already partly removed. PEt₃ is triethylphosphine. The whole face can rebuild to a lower form.", "r²SCAN+rVV10": -2.33, "HSE06-D3(BJ)": -2.05, "rev-vdW-DF2": -1.84, "RPBE": -0.54, "ωB97M-V": -2.2}, {"member": "2", "note": "[Zn with 1 PEt₃] + PEt₃ → [Zn with 2 PEt₃]. With 1 PEt₃, 1 of the surface's own O has changed site. That state's energy includes this, on which the methods can differ much. With 1 PEt₃, the Zn atom has moved 4.7 Å from its site, and is already partly removed. With 2 PEt₃, 1 of the surface's own O has changed site. That state's energy includes this, on which the methods can differ much. With 2 PEt₃, the Zn atom has moved 4.2 Å from its site, and is already partly removed. PEt₃ is triethylphosphine. By a learned potential, the surface with 2 PEt₃ on its Zn atom is metastable by about 0.4 eV. The whole face can rebuild to a lower form. Its own record lists a doubt.", "r²SCAN+rVV10": -1.36, "HSE06-D3(BJ)": -1.38, "rev-vdW-DF2": -1.19, "RPBE": 0.22, "ωB97M-V": -1.29}], "agreement": {"margin": 0.03, "all methods but RPBE": {"on_each_member's_sign": {"agree": 2, "disagree": 0}, "on_each_pair's_order": {"agree": 1, "disagree": 0}}, "all methods": {"on_each_member's_sign": {"agree": 1, "disagree": 1}, "on_each_pair's_order": {"agree": 1, "disagree": 0}}, "HSE06-D3(BJ) against r²SCAN+rVV10": {"on_each_member's_sign": {"agree": 2, "disagree": 0}, "on_each_pair's_order": {"agree": 1, "disagree": 0}, "mean_difference": 0.13, "mean_absolute_difference_as_percent_of_the_mean_size": 8.1, "mean_absolute_difference_in_changes_between_members_as_percent_of_their_mean_size": 30.9}, "rev-vdW-DF2 against r²SCAN+rVV10": {"on_each_member's_sign": {"agree": 2, "disagree": 0}, "on_each_pair's_order": {"agree": 1, "disagree": 0}, "mean_difference": 0.33, "mean_absolute_difference_as_percent_of_the_mean_size": 17.9, "mean_absolute_difference_in_changes_between_members_as_percent_of_their_mean_size": 33.0}, "ωB97M-V against r²SCAN+rVV10": {"on_each_member's_sign": {"agree": 2, "disagree": 0}, "on_each_pair's_order": {"agree": 1, "disagree": 0}, "mean_difference": 0.1, "mean_absolute_difference_as_percent_of_the_mean_size": 5.4, "mean_absolute_difference_in_changes_between_members_as_percent_of_their_mean_size": 6.2}, "RPBE against r²SCAN+rVV10": {"on_each_member's_sign": {"agree": 1, "disagree": 1}, "on_each_pair's_order": {"agree": 1, "disagree": 0}, "mean_difference": 1.69, "mean_absolute_difference_as_percent_of_the_mean_size": 91.3, "mean_absolute_difference_in_changes_between_members_as_percent_of_their_mean_size": 21.6}}}, {"quantity": "the energy for the atom to leave with its ligands, in eV", "methods_and_checks": ["A model of a step in thermal atomic layer etching. Materials and reagents are varied systematically, so this pair needn't be a known or workable etch. Each value is the energy of its equation's right side less the left, so a large positive one is a very unfavourable step. What isn't in square brackets is a gas. Each gas is the one written molecule, though some would condense or form dimers, as those of Al and Ga do strongly. Plane-wave PAW DFT, with no zero-point terms. Learned potentials proposed the structures, r²SCAN+rVV10 converged them, and any other method is a single point on those. RPBE has no dispersion term, so can put a state that dispersion binds, as it does a large adsorbed molecule, far too high. This sort of step hasn't been checked against measurements on surfaces. With two or more ligands on the atom, one search alone can miss a far lower form. "], "members": [{"member": "1", "note": "[Zn with 1 PEt₃] → [vacancy] + ZnF₂(PEt₃). With 1 PEt₃, 1 of the surface's own O has changed site. That state's energy includes this, on which the methods can differ much. With 1 PEt₃, the Zn atom has moved 4.7 Å from its site, and is already partly removed. Around the vacancy, 1 of the surface's own O has changed site. That state's energy includes this, on which the methods can differ much. The whole face can rebuild to a lower form.", "r²SCAN+rVV10": 3.82, "HSE06-D3(BJ)": 3.42, "rev-vdW-DF2": 2.98, "RPBE": 1.12, "ωB97M-V": 3.73}, {"member": "2", "note": "[Zn with 2 PEt₃] → [vacancy] + ZnF₂(PEt₃)₂. With 2 PEt₃, 1 of the surface's own O has changed site. That state's energy includes this, on which the methods can differ much. With 2 PEt₃, the Zn atom has moved 4.2 Å from its site, and is already partly removed. Around the vacancy, 1 of the surface's own O has changed site. That state's energy includes this, on which the methods can differ much. By a learned potential, the surface with 2 PEt₃ on its Zn atom is metastable by about 0.4 eV. The whole face can rebuild to a lower form. Its own record lists a doubt.", "r²SCAN+rVV10": 4.05, "HSE06-D3(BJ)": 3.75, "rev-vdW-DF2": 3.23, "RPBE": 0.52, "ωB97M-V": 4.01}], "agreement": {"margin": 0.03, "all methods but RPBE": {"on_each_member's_sign": {"agree": 2, "disagree": 0}, "on_each_pair's_order": {"agree": 1, "disagree": 0}}, "all methods": {"on_each_member's_sign": {"agree": 2, "disagree": 0}, "on_each_pair's_order": {"agree": 0, "disagree": 1}}, "HSE06-D3(BJ) against r²SCAN+rVV10": {"on_each_member's_sign": {"agree": 2, "disagree": 0}, "on_each_pair's_order": {"agree": 1, "disagree": 0}, "mean_difference": -0.35, "mean_absolute_difference_as_percent_of_the_mean_size": 8.9, "mean_absolute_difference_in_changes_between_members_as_percent_of_their_mean_size": 43.5}, "rev-vdW-DF2 against r²SCAN+rVV10": {"on_each_member's_sign": {"agree": 2, "disagree": 0}, "on_each_pair's_order": {"agree": 1, "disagree": 0}, "mean_difference": -0.83, "mean_absolute_difference_as_percent_of_the_mean_size": 21.1, "mean_absolute_difference_in_changes_between_members_as_percent_of_their_mean_size": 8.7}, "ωB97M-V against r²SCAN+rVV10": {"on_each_member's_sign": {"agree": 2, "disagree": 0}, "on_each_pair's_order": {"agree": 1, "disagree": 0}, "mean_difference": -0.065, "mean_absolute_difference_as_percent_of_the_mean_size": 1.7, "mean_absolute_difference_in_changes_between_members_as_percent_of_their_mean_size": 21.7}, "RPBE against r²SCAN+rVV10": {"on_each_member's_sign": {"agree": 2, "disagree": 0}, "on_each_pair's_order": {"agree": 0, "disagree": 1}, "mean_difference": -3.11, "mean_absolute_difference_as_percent_of_the_mean_size": 79.2, "mean_absolute_difference_in_changes_between_members_as_percent_of_their_mean_size": 360.9}}}, {"quantity": "the energy of the whole removal from this site, in eV", "methods_and_checks": ["A model of a step in thermal atomic layer etching. Materials and reagents are varied systematically, so this pair needn't be a known or workable etch. Each value is the energy of its equation's right side less the left, so a large positive one is a very unfavourable step. What isn't in square brackets is a gas. Each gas is the one written molecule, though some would condense or form dimers, as those of Al and Ga do strongly. Plane-wave PAW DFT, with no zero-point terms. Learned potentials proposed the structures, r²SCAN+rVV10 converged them, and any other method is a single point on those. RPBE has no dispersion term, so can put a state that dispersion binds, as it does a large adsorbed molecule, far too high. This sort of step hasn't been checked against measurements on surfaces. With two or more ligands on the atom, one search alone can miss a far lower form. "], "members": [{"member": "1", "note": "[surface] + PEt₃ → [vacancy] + ZnF₂(PEt₃). Around the vacancy, 1 of the surface's own O has changed site. That state's energy includes this, on which the methods can differ much. The whole face can rebuild to a lower form.", "r²SCAN+rVV10": 1.49, "HSE06-D3(BJ)": 1.37, "rev-vdW-DF2": 1.14, "RPBE": 0.58, "ωB97M-V": 1.54}, {"member": "2", "note": "[surface] + 2 PEt₃ → [vacancy] + ZnF₂(PEt₃)₂. Around the vacancy, 1 of the surface's own O has changed site. That state's energy includes this, on which the methods can differ much. The whole face can rebuild to a lower form. Its own record lists a doubt.", "r²SCAN+rVV10": 0.36, "HSE06-D3(BJ)": 0.32, "rev-vdW-DF2": 0.2, "RPBE": 0.21, "ωB97M-V": 0.53}], "agreement": {"margin": 0.03, "all methods but RPBE": {"on_each_member's_sign": {"agree": 2, "disagree": 0}, "on_each_pair's_order": {"agree": 1, "disagree": 0}}, "all methods": {"on_each_member's_sign": {"agree": 2, "disagree": 0}, "on_each_pair's_order": {"agree": 1, "disagree": 0}}, "HSE06-D3(BJ) against r²SCAN+rVV10": {"on_each_member's_sign": {"agree": 2, "disagree": 0}, "on_each_pair's_order": {"agree": 1, "disagree": 0}, "mean_difference": -0.08, "mean_absolute_difference_as_percent_of_the_mean_size": 8.6, "mean_absolute_difference_in_changes_between_members_as_percent_of_their_mean_size": 7.1}, "rev-vdW-DF2 against r²SCAN+rVV10": {"on_each_member's_sign": {"agree": 2, "disagree": 0}, "on_each_pair's_order": {"agree": 1, "disagree": 0}, "mean_difference": -0.255, "mean_absolute_difference_as_percent_of_the_mean_size": 27.6, "mean_absolute_difference_in_changes_between_members_as_percent_of_their_mean_size": 16.8}, "ωB97M-V against r²SCAN+rVV10": {"on_each_member's_sign": {"agree": 2, "disagree": 0}, "on_each_pair's_order": {"agree": 1, "disagree": 0}, "mean_difference": 0.11, "mean_absolute_difference_as_percent_of_the_mean_size": 11.9, "mean_absolute_difference_in_changes_between_members_as_percent_of_their_mean_size": 10.6}, "RPBE against r²SCAN+rVV10": {"on_each_member's_sign": {"agree": 2, "disagree": 0}, "on_each_pair's_order": {"agree": 1, "disagree": 0}, "mean_difference": -0.53, "mean_absolute_difference_as_percent_of_the_mean_size": 57.3, "mean_absolute_difference_in_changes_between_members_as_percent_of_their_mean_size": 67.3}}}]}